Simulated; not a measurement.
{"formula": "FrCuF3", "space_group": "I4/mcm", "property": "effective masses", "method": {"name": "r²SCAN without spin–orbit coupling or phonons, as the bare bands' conductivity masses, averaged over each edge's carriers at 300 K", "program": "The DFT code and BoltzTraP2 26.3.1"}, "notes": ["A carrier's mass is the harmonic mean over directions.", "The distance to the next band is the least at one k-point, among the states within 0.1 eV of the edge.", "The moments are held in their order, which a real crystal may have lost at 300 K. Another order, even of nearly the same energy, can halve or double a heavy mass.", "Values are capped at 50 mₑ. A heavier mass is only rough, and the interpolation's noise can make it far too light.", "The remaining notes are on the crystal's structure and ground state.", "Nearly all the compounds of Fr from which the hull is built are copies of like elements' compounds, so a missing competing phase is likelier than usual.", "r²SCAN can choose the wrong magnetic order, or give one to a crystal that really has none."], "caution": "Some of these results are doubtful; see the notes after them.", "structure": {"cell": {"a": 6.67, "c": 7.887}, "sites": [["Fr", "4a", 0, 0, 0.25], ["Cu", "4d", 0, 0.5, 0], ["F", "4b", 0, 0.5, 0.25], ["F", "8h", 0.1952, 0.6952, 0]], "relaxed_in": "r²SCAN", "starting_structure": "a guess, made by putting other elements into another crystal's structure, with its cell estimated from like compounds, by learned potentials and a fit to DFT's volumes"}, "values": {"electron_mass_mₑ": 4.0, "electron_masses_by_direction_mₑ": {"in the ab plane": 9.7, "along c": 1.8}, "electron_density_of_states_mass_mₑ": 4.9, "effective_density_of_conduction_states_at_300_K_per_cm3": 2.7e+20, "distance_to_the_next_conduction_band_of_its_spin_eV": 0.02, "hole_mass_mₑ": 4.8, "hole_masses_by_direction_mₑ": {"in the ab plane": 3.3, "along c": "over 50"}, "hole_density_of_states_mass_mₑ": 4.5, "effective_density_of_valence_states_at_300_K_per_cm3": 2.4e+20, "distance_to_the_next_valence_band_of_its_spin_eV": 0.15}, "ground_state": {"method": "r²SCAN", "program": "dft", "energy_above_hull_meV_per_atom": 9, "magnetic_order": "antiferromagnetic"}, "notes_on_the_results": {"notes": ["Holes: 3.34 mₑ in the ab plane and 51 along c, with a harmonic mean of 4.85. Their density-of-states mass, with all bands and valleys, is 4.46 mₑ. At the edge's own wavevector, the next band of its spin lies 0.25 eV lower. Among the states within 0.1 eV of the edge, that vertical distance falls to about 0.15 eV.", "The gap of these bands, 2.04 eV, is well under HSE06's, 4.96, but HSE06 can overstate the gaps of such compounds, so either may be the nearer.", "The magnetic cell is twice as large as the crystal's primitive cell. That folds the bands, so the next band can be the same one, brought from another wavevector.", "The remaining notes are on the crystal's structure and ground state.", "Without a U, the gap in r²SCAN of a compound with moments on an open d shell can be several times too narrow."], "on_the_method": {"known_error": "We have no test on magnets or on bands as narrow as its electrons' and holes', whose masses depend strongly on the functional, and whose real carriers often hop as small polarons."}}, "run_times": {"this_property": ["r²SCAN single point with band energies, 5 runs (20 atoms, 108 k-points, spin-polarised): from 20 s (bands at 24 k-points) to 2.5 min (bands at 320 k-points) on 16 vCPUs, summing to 5.5 min.", "BoltzTraP2, band interpolation and Boltzmann transport (20 atoms, 18 bands, 219 irreducible k-points): 6 s on 4 vCPUs (AMD EPYC).", "Together these used 89 vCPU-minutes."]}}